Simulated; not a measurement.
{"formula": "FrRb2Au3Sb2", "space_group": "R-3m", "property": "band gap", "method": {"name": "HSE06, without phonons or spin–orbit coupling, but for the values that name the coupling", "program": "dft", "known_error": "In our tests on 150 semiconductors to which it gave 1 to 4 eV, HSE06 missed the measured gap by 0.3 eV on average, and was up to about 1 eV too narrow in ionic ones."}, "notes": ["The change that spin–orbit coupling makes to the gap is from HSE06 made self-consistent with it.", "In our tests on 16 gaps under 4 eV, HSE06 with the coupling was 0.2 eV narrower than measured on average, and it can be 1 eV narrower in an ionic crystal.", "Coordinates of k are in the reciprocal axes of the conventional cell.", "The remaining notes are on the crystal's structure and ground state.", "Nearly all the compounds of Fr from which the hull is built are copies of like elements' compounds, so a missing competing phase is likelier than usual."], "structure": {"cell": {"a": 6.511, "c": 21.9}, "sites": [["Fr", "3a", 0, 0, 0], ["Rb", "6c", 0, 0, 0.4197], ["Au", "9d", 0.5, 0, 0.5], ["Sb", "6c", 0, 0, 0.2527]], "relaxed_in": "r²SCAN+rVV10", "starting_structure": "a guess, made by putting other elements into another crystal's structure, with its cell estimated from like compounds, by learned potentials and a fit to DFT's volumes"}, "values": {"band_gap_eV": 1.47, "gap_type": "indirect", "valence_top_at": "zone-boundary point k = (0, 0.5, 1)", "conduction_bottom_at": "zone-boundary point k = (0, 0, 1.5)", "least_direct_gap_eV": 1.59, "least_direct_gap_at": "zone-boundary point k = (0, 0.5, 1)", "band_gap_with_spin_orbit_eV": 1.41, "least_direct_gap_with_spin_orbit_eV": 1.57}, "ground_state": {"method": "r²SCAN+rVV10", "program": "dft", "energy_above_hull_meV_per_atom": 0, "band_gap_eV": 1.22, "band_gap_with_spin_orbit_eV": 1.14, "magnetic_order": "none"}, "run_times": {"this_property": ["HSE06 single point (8 atoms, 4×4×4 k-mesh): 11 s on 16 vCPUs (AMD EPYC).", "HSE06 single point with band energies (8 atoms, 16 k-points, bands at 1 k-point): 11 s on 16 vCPUs (AMD EPYC).", "HSE06+SOC single point with band energies (8 atoms, 16 k-points, bands at 1 k-point): 2.3 min on 32 vCPUs (Intel Xeon).", "Together these used 81 vCPU-minutes."]}}